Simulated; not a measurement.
{"material": "Fdd2 Ba₃P₄(110) on P4/nmm PrOCl(001)", "family": "junctions of semiconductors and insulators", "design": {"substrate": "PrOCl", "film": "Ba3P4", "fit": 1}, "method": "One abrupt interface between two stoichiometric slabs in vacuum, at 0 K, with the film strained to the substrate. Indices are on the axes of each space group's standard setting. Each crystal was relaxed beforehand in r²SCAN+rVV10 in VASP. The learned potential PET-MAD ranked its faces and endings, and with D3 chose the arrangement, and but for magnetic metals and some other magnets set the film's thinning and inner displacements and each slab's far face, which DFT holds as they are. r²SCAN+rVV10 in our DFT code (PAW, 480 eV, dipole correction) relaxed up to 6 Å on each side of the interface, and the same atoms of each slab alone, for up to three pairs of endings. The values are those of the pair with the highest work of separation less the cost of its two cuts, which is the potential's less what the bare slabs gain in DFT. Band edges are those of the unstrained bulk crystals in HSE06, plus any spin–orbit shift from r²SCAN in VASP, lined up by the atoms' potentials in each slab's middle, and followed to the interface along any field there.", "check_against_measurements": {"summary": "The valence offsets were compared with published measurements on 103 pairs, whatever face was measured, and the conduction offsets on 40, many of them derived from measured gaps. They were 0.91 and 0.93 eV off (root mean square). Half of the valence offsets were within 0.38 eV, but 19 missed by over 1 eV, and the worst by 3.9 eV. Sorted afterwards, those with a face that is said to be made neutral by a partly filled plane, or with a warning of a field, did no better than predicting no change, and those with a gap of over 6 eV were about 1.2 eV off. The work and the dipole are unchecked. About a fifth of the library was added after this comparison: most of its magnets, ordered alloys and semimetals, every crystal of over 24 atoms, and those with Pr, Nd or a noble gas.", "properties": {"valence offset": {"bar": "missed, with a mean error in a change of 0.92 eV, against a bar of 0.35 and 1.76 for predicting no change", "least_change_taken_as_resolved": "0.95 eV"}, "conduction offset": {"bar": "missed, with a mean error in a change of 0.70 eV, against a bar of 0.35 and 1.42 for predicting no change", "least_change_taken_as_resolved": "0.95 eV"}}}, "known_limit": "Our DFT code often warns that a k-mesh, which is shifted off Γ, lacks the crystal's symmetry. For 107 bulk crystals with that warning, the HSE06 gaps were within 0.1 eV of VASP's. Its effect on the slabs is untested.", "warnings": ["The 4f electrons of Pr are held in the core, as for a trivalent atom, by pslibrary's PAW files with an added f projector that was set by agreement with VASP.", "In real PrOCl, 4f levels can lie inside this gap, which may then be narrower by over 1 eV, with a higher valence edge, and neither code has them.", "Nothing tests how far the two crystals would react in time, or whether this interface could be grown. Other faces, endings or oxygen contents can give very different values."], "substrate": {"formula": "PrOCl", "space_group": "P4/nmm", "lattice_lengths_A": [4.068, 4.068, 6.804], "face": "(001)", "cells_in_the_ending": 1, "outer_planes_before_relaxing": "Cl, Pr at 1.3 Å, O₂ at 2.5 Å", "on_the_relaxed_bare_face": "each element's outermost atom lies at a depth of 0.0 Å for Cl, 1.4 Å for Pr and 2.6 Å for O", "hse06_gap_eV": 5.89, "r2scan_rvv10_gap_without_spin_orbit_coupling_eV": 4.99, "spin_orbit_coupling_included": true, "bare_ionisation_energy_eV": 7.98, "bare_electron_affinity_eV": 2.09}, "film": {"formula": "Ba3P4", "space_group": "Fdd2", "lattice_lengths_A": [14.824, 18.217, 6.184], "face": "(110)", "cells_in_the_ending": 1, "outer_planes_before_relaxing": "P, Ba₂ at 0.7 Å, P₃ at 1.8 Å, Ba₂ at 2.6 Å", "on_the_relaxed_bare_face": "each element's outermost atom lies at a depth of 0.0 Å for P and 0.7 Å for Ba", "note": "The lattice lengths are the unstrained crystal's, and the bare levels the strained film's.", "hse06_gap_eV": 1.07, "r2scan_rvv10_gap_without_spin_orbit_coupling_eV": 0.64, "spin_orbit_coupling_included": true, "bare_ionisation_energy_eV": 3.53, "bare_electron_affinity_eV": 2.46}, "fit": "2 cells of Ba₃P₄(110) on 9 of PrOCl(001), with [001] along [100], in 148.9 Å² and 274 atoms; the film is strained by +3.9% and −1.3% in the plane and −0.5% along its normal", "values": {"valence_offset_eV": 3.73, "conduction_offset_eV": -1.09, "work_of_separation_J_per_m2": 0.37, "shortest_distance_across_A": 3.05, "interface_dipole_eV": -0.72, "alignment": "straddling (type I), with the lower conduction edge in Ba₃P₄ and the higher valence edge in Ba₃P₄"}, "standard_errors": {}, "definitions": {"valence_offset_eV": "The film's valence edge less the substrate's.", "conduction_offset_eV": "The film's conduction edge less the substrate's.", "work_of_separation_J_per_m2": "The energy to part the interface into two relaxed slabs, with the film still strained.", "shortest_distance_across_A": "The shortest distance between an atom of the substrate and one of the film.", "interface_dipole_eV": "How far joining raises the film's levels against the substrate's, from where a common vacuum level puts them."}, "search": ["the learned potential PET-MAD, with D3's dispersion, relaxed 32 placings, and has a work of separation of 0.43 J/m² for this one", "PrOCl ends, before relaxing and in one cell of its face, in Cl, Pr at 1.3 Å, O₂ at 2.5 Å", "Ba₃P₄ ends, before relaxing and in one cell of its face, in P, Ba₂ at 0.7 Å, P₃ at 1.8 Å, Ba₂ at 2.6 Å", "the potential has no spin, and was given La in place of Pr"], "other_endings": [], "bonding": "shortest distance across 3.05 Å (Ba–Cl, the film's atom first); contacts within 1.17 times their covalent radii and 0.7 Å of both atoms' shortest: Ba–Cl 4.0 per nm² at 3.05–3.34 Å, P–Pr 1.3 per nm² at 3.19–3.37 Å", "structure": {"cell_A": [[12.204, 0.0, 0.0], [0.0, 12.204, 0.0], [0.0, 0.0, 57.6]], "symbols": "Cl Pr O O Pr Cl Cl Pr O O Pr Cl Cl Pr O O Pr Cl Cl Pr O O Pr Cl Cl Pr O O Pr Cl Cl Pr O O Pr Cl Cl Pr O O Pr Cl Cl Pr O O Pr Cl Cl Pr O O Pr Cl Cl Pr O O Pr Cl Cl Pr O O Pr Cl Cl Pr O O Pr Cl Cl Pr O O Pr Cl Cl Pr O O Pr Cl Cl Pr O O Pr Cl Cl Pr O O Pr Cl Cl Pr O O Pr Cl Cl Pr O O Pr Cl Cl Pr O O Pr Cl Cl Pr O O Pr Cl Cl Pr O O Pr Cl Cl Pr O O Pr Cl Cl Pr O O Pr Cl Cl Pr O O Pr Cl Cl Pr O O Pr Cl Cl Pr O O Pr Cl Cl Pr O O Pr Cl P Ba Ba P P P Ba Ba P P P Ba Ba P P Ba Ba P P P Ba Ba P P P Ba Ba P P Ba Ba P P P Ba Ba P P P Ba Ba P P Ba Ba P P P Ba Ba P P P Ba Ba P P Ba Ba P P P Ba Ba P P P Ba Ba P P Ba Ba P P P Ba Ba P P P Ba Ba P P Ba Ba P P P Ba Ba P P P Ba Ba P P Ba Ba P P P Ba Ba P P P Ba Ba P", "substrate_atoms": 162, "positions_from_the_learned_potential_A": [[2.03, 0.0, 7.09], [0.0, 2.03, 8.51], [0.01, 0.0, 9.74], [2.04, 2.03, 9.74], [2.04, 0.0, 10.96], [0.0, 2.03, 12.33], [2.03, 0.0, 14.08], [0.0, 2.03, 15.41], [0.0, 0.0, 16.61], [2.03, 2.03, 16.61], [2.03, 0.0, 17.81], [0.0, 2.03, 19.14], [2.03, 0.0, 20.89], [12.2, 2.04, 22.15], [12.2, 12.2, 23.42], [2.02, 2.02, 23.38], [2.03, 0.03, 24.59], [0.05, 2.0, 26.16], [2.03, 4.07, 7.09], [0.0, 6.1, 8.51], [0.01, 4.07, 9.74], [2.04, 6.1, 9.74], [2.04, 4.07, 10.96], [0.0, 6.1, 12.33], [2.03, 4.07, 14.08], [0.0, 6.1, 15.41], [0.0, 4.07, 16.61], [2.03, 6.1, 16.61], [2.03, 4.07, 17.81], [0.0, 6.1, 19.14], [2.03, 4.07, 20.89], [12.2, 6.15, 22.28], [12.19, 4.07, 23.43], [2.04, 6.12, 23.49], [2.04, 4.03, 24.59], [0.17, 5.93, 26.23], [2.03, 8.14, 7.09], [0.0, 10.17, 8.51], [0.01, 8.14, 9.74], [2.04, 10.17, 9.74], [2.04, 8.14, 10.96], [0.0, 10.17, 12.33], [2.03, 8.14, 14.08], [0.0, 10.17, 15.41], [0.0, 8.14, 16.61], [2.03, 10.17, 16.61], [2.03, 8.14, 17.81], [0.0, 10.17, 19.14], [2.03, 8.14, 20.89], [12.2, 10.12, 22.28], [12.2, 8.14, 23.64], [2.03, 10.14, 23.53], [2.06, 8.11, 24.82], [12.17, 10.46, 26.33], [6.1, 0.0, 7.09], [4.07, 2.03, 8.51], [4.07, 0.0, 9.74], [6.11, 2.03, 9.74], [6.1, 0.0, 10.96], [4.07, 2.03, 12.33], [6.1, 0.0, 14.08], [4.07, 2.03, 15.41], [4.07, 0.0, 16.61], [6.1, 2.03, 16.61], [6.1, 0.0, 17.81], [4.07, 2.03, 19.14], [6.1, 0.0, 20.89], [4.07, 2.02, 22.13], [4.07, 0.0, 23.38], [6.11, 2.03, 23.39], [6.11, 0.04, 24.6], [4.02, 1.93, 26.11], [6.1, 4.07, 7.09], [4.07, 6.1, 8.51], [4.07, 4.07, 9.74], [6.11, 6.1, 9.74], [6.1, 4.07, 10.96], [4.07, 6.1, 12.33], [6.1, 4.07, 14.08], [4.07, 6.1, 15.41], [4.07, 4.07, 16.61], [6.1, 6.1, 16.61], [6.1, 4.07, 17.81], [4.07, 6.1, 19.14], [6.1, 4.07, 20.89], [4.06, 6.12, 22.23], [4.06, 4.05, 23.38], [6.09, 6.12, 23.46], [6.08, 4.03, 24.6], [4.08, 5.73, 26.1], [6.1, 8.14, 7.09], [4.07, 10.17, 8.51], [4.07, 8.14, 9.74], [6.11, 10.17, 9.74], [6.1, 8.14, 10.96], [4.07, 10.17, 12.33], [6.1, 8.14, 14.08], [4.07, 10.17, 15.41], [4.07, 8.14, 16.61], [6.1, 10.17, 16.61], [6.1, 8.14, 17.81], [4.07, 10.17, 19.14], [6.1, 8.14, 20.89], [4.06, 10.14, 22.25], [4.07, 8.13, 23.58], [6.12, 10.14, 23.47], [6.1, 8.13, 24.72], [4.19, 10.45, 26.02], [10.17, 0.0, 7.09], [8.14, 2.03, 8.51], [8.14, 0.0, 9.74], [10.17, 2.03, 9.74], [10.17, 0.0, 10.96], [8.14, 2.03, 12.33], [10.17, 0.0, 14.08], [8.14, 2.03, 15.41], [8.14, 0.0, 16.61], [10.17, 2.03, 16.61], [10.17, 0.0, 17.81], [8.14, 2.03, 19.14], [10.17, 0.0, 20.89], [8.14, 2.05, 22.15], [8.16, 0.01, 23.41], [10.18, 2.05, 23.43], [10.17, 0.04, 24.61], [8.13, 2.09, 26.18], [10.17, 4.07, 7.09], [8.14, 6.1, 8.51], [8.14, 4.07, 9.74], [10.17, 6.1, 9.74], [10.17, 4.07, 10.96], [8.14, 6.1, 12.33], [10.17, 4.07, 14.08], [8.14, 6.1, 15.41], [8.14, 4.07, 16.61], [10.17, 6.1, 16.61], [10.17, 4.07, 17.81], [8.14, 6.1, 19.14], [10.17, 4.07, 20.89], [8.15, 6.12, 22.26], [8.15, 4.06, 23.42], [10.18, 6.12, 23.56], [10.18, 4.04, 24.65], [7.97, 5.9, 26.02], [10.17, 8.14, 7.09], [8.14, 10.17, 8.51], [8.14, 8.14, 9.74], [10.17, 10.17, 9.74], [10.17, 8.14, 10.96], [8.14, 10.17, 12.33], [10.17, 8.14, 14.08], [8.14, 10.17, 15.41], [8.14, 8.14, 16.61], [10.17, 10.17, 16.61], [10.17, 8.14, 17.81], [8.14, 10.17, 19.14], [10.17, 8.14, 20.89], [8.15, 10.15, 22.24], [8.14, 8.14, 23.59], [10.17, 10.14, 23.55], [10.14, 8.14, 24.84], [8.08, 10.51, 26.21], [6.42, 5.02, 50.51], [6.52, 1.95, 49.76], [5.21, 7.83, 49.77], [5.1, 4.69, 48.81], [1.96, 9.01, 48.87], [0.64, 10.83, 48.91], [3.65, 11.33, 47.66], [2.11, 5.45, 47.99], [0.63, 0.11, 47.11], [2.08, 1.84, 47.16], [5.2, 6.11, 46.98], [5.14, 2.96, 46.03], [6.68, 9.03, 45.97], [6.6, 5.76, 45.29], [3.56, 9.89, 44.83], [3.61, 6.6, 44.16], [2.08, 0.56, 44.05], [2.18, 9.56, 43.12], [5.07, 1.61, 43.08], [3.7, 3.38, 43.06], [6.75, 4.16, 42.19], [5.22, 10.26, 42.19], [3.69, 4.93, 41.33], [5.06, 6.71, 41.29], [2.17, 10.96, 41.27], [2.08, 7.76, 40.33], [3.6, 1.72, 40.22], [3.55, 10.62, 39.56], [6.61, 2.55, 39.11], [6.66, 11.46, 38.44], [5.13, 5.42, 38.33], [5.23, 2.22, 37.4], [2.02, 6.47, 37.36], [0.65, 8.25, 37.34], [3.69, 9.02, 36.47], [2.17, 2.92, 36.47], [0.64, 9.8, 35.61], [2.01, 11.57, 35.57], [5.22, 3.62, 35.55], [5.13, 0.42, 34.61], [6.65, 6.58, 34.5], [6.6, 3.28, 33.84], [3.62, 7.36, 33.4], [3.64, 4.13, 32.71], [2.1, 10.2, 32.65], [2.2, 7.02, 31.72], [5.11, 11.29, 31.54], [3.71, 0.86, 31.64], [6.75, 1.71, 30.94], [5.16, 7.75, 30.6], [3.71, 2.37, 29.89], [5.09, 4.12, 29.88], [1.99, 8.5, 29.96], [2.19, 5.29, 28.81], [3.41, 11.3, 28.88], [3.2, 8.18, 28.2], [0.32, 5.02, 50.51], [0.42, 1.95, 49.76], [11.31, 7.83, 49.77], [11.2, 4.69, 48.81], [8.07, 9.01, 48.87], [6.75, 10.83, 48.91], [9.76, 11.33, 47.66], [8.21, 5.45, 47.99], [6.73, 0.11, 47.11], [8.19, 1.84, 47.16], [11.3, 6.11, 46.98], [11.25, 2.96, 46.03], [0.57, 9.03, 45.97], [0.5, 5.76, 45.29], [9.66, 9.89, 44.83], [9.71, 6.6, 44.16], [8.18, 0.56, 44.05], [8.28, 9.56, 43.12], [11.17, 1.61, 43.08], [9.8, 3.38, 43.06], [0.64, 4.16, 42.19], [11.32, 10.26, 42.19], [9.79, 4.93, 41.33], [11.16, 6.71, 41.29], [8.28, 10.96, 41.27], [8.18, 7.76, 40.33], [9.7, 1.72, 40.22], [9.65, 10.62, 39.56], [0.5, 2.55, 39.11], [0.56, 11.46, 38.44], [11.23, 5.42, 38.33], [11.33, 2.22, 37.4], [8.12, 6.47, 37.36], [6.75, 8.25, 37.34], [9.8, 9.02, 36.47], [8.27, 2.92, 36.47], [6.74, 9.8, 35.61], [8.11, 11.57, 35.57], [11.33, 3.62, 35.55], [11.24, 0.42, 34.61], [0.55, 6.58, 34.5], [0.5, 3.28, 33.84], [9.63, 7.3, 33.41], [9.68, 4.05, 32.73], [8.26, 10.19, 32.58], [8.26, 7.03, 31.67], [11.32, 11.31, 31.61], [9.82, 0.78, 31.58], [0.65, 1.81, 31.01], [11.32, 7.36, 30.74], [9.85, 2.27, 29.83], [11.12, 4.1, 29.88], [8.27, 8.39, 29.76], [8.24, 5.14, 28.95], [10.02, 11.06, 28.77], [9.75, 7.94, 28.23]], "relaxed_positions_A": [[2.03, 0.0, 7.09], [0.0, 2.03, 8.51], [0.01, 0.0, 9.74], [2.04, 2.03, 9.74], [2.04, 0.0, 10.96], [0.0, 2.03, 12.33], [2.03, 0.0, 14.08], [0.0, 2.03, 15.41], [0.0, 0.0, 16.61], [2.03, 2.03, 16.61], [2.03, 0.0, 17.81], [0.0, 2.03, 19.14], [2.03, 0.0, 20.89], [12.19, 2.04, 22.15], [12.19, 12.2, 23.37], [2.02, 2.03, 23.32], [2.04, 0.05, 24.55], [0.07, 2.05, 26.02], [2.03, 4.07, 7.09], [0.0, 6.1, 8.51], [0.01, 4.07, 9.74], [2.04, 6.1, 9.74], [2.04, 4.07, 10.96], [0.0, 6.1, 12.33], [2.03, 4.07, 14.08], [0.0, 6.1, 15.41], [0.0, 4.07, 16.61], [2.03, 6.1, 16.61], [2.03, 4.07, 17.81], [0.0, 6.1, 19.14], [2.03, 4.07, 20.89], [12.19, 6.16, 22.32], [12.18, 4.08, 23.38], [2.03, 6.13, 23.45], [2.05, 4.03, 24.53], [0.21, 5.87, 26.12], [2.03, 8.14, 7.09], [0.0, 10.17, 8.51], [0.01, 8.14, 9.74], [2.04, 10.17, 9.74], [2.04, 8.14, 10.96], [0.0, 10.17, 12.33], [2.03, 8.14, 14.08], [0.0, 10.17, 15.41], [0.0, 8.14, 16.61], [2.03, 10.17, 16.61], [2.03, 8.14, 17.81], [0.0, 10.17, 19.14], [2.03, 8.14, 20.89], [12.2, 10.12, 22.32], [12.2, 8.14, 23.65], [2.03, 10.14, 23.52], [2.06, 8.09, 24.82], [12.2, 10.59, 26.25], [6.1, 0.0, 7.09], [4.07, 2.03, 8.51], [4.07, 0.0, 9.74], [6.11, 2.03, 9.74], [6.1, 0.0, 10.96], [4.07, 2.03, 12.33], [6.1, 0.0, 14.08], [4.07, 2.03, 15.41], [4.07, 0.0, 16.61], [6.1, 2.03, 16.61], [6.1, 0.0, 17.81], [4.07, 2.03, 19.14], [6.1, 0.0, 20.89], [4.07, 2.03, 22.11], [4.06, 0.01, 23.32], [6.11, 2.04, 23.32], [6.11, 0.05, 24.53], [4.03, 1.98, 25.96], [6.1, 4.07, 7.09], [4.07, 6.1, 8.51], [4.07, 4.07, 9.74], [6.11, 6.1, 9.74], [6.1, 4.07, 10.96], [4.07, 6.1, 12.33], [6.1, 4.07, 14.08], [4.07, 6.1, 15.41], [4.07, 4.07, 16.61], [6.1, 6.1, 16.61], [6.1, 4.07, 17.81], [4.07, 6.1, 19.14], [6.1, 4.07, 20.89], [4.05, 6.13, 22.23], [4.06, 4.05, 23.31], [6.09, 6.13, 23.41], [6.07, 4.03, 24.55], [4.08, 5.69, 25.98], [6.1, 8.14, 7.09], [4.07, 10.17, 8.51], [4.07, 8.14, 9.74], [6.11, 10.17, 9.74], [6.1, 8.14, 10.96], [4.07, 10.17, 12.33], [6.1, 8.14, 14.08], [4.07, 10.17, 15.41], [4.07, 8.14, 16.61], [6.1, 10.17, 16.61], [6.1, 8.14, 17.81], [4.07, 10.17, 19.14], [6.1, 8.14, 20.89], [4.05, 10.14, 22.26], [4.06, 8.13, 23.55], [6.11, 10.15, 23.43], [6.09, 8.13, 24.67], [4.21, 10.55, 25.95], [10.17, 0.0, 7.09], [8.14, 2.03, 8.51], [8.14, 0.0, 9.74], [10.17, 2.03, 9.74], [10.17, 0.0, 10.96], [8.14, 2.03, 12.33], [10.17, 0.0, 14.08], [8.14, 2.03, 15.41], [8.14, 0.0, 16.61], [10.17, 2.03, 16.61], [10.17, 0.0, 17.81], [8.14, 2.03, 19.14], [10.17, 0.0, 20.89], [8.15, 2.05, 22.15], [8.16, 0.02, 23.36], [10.18, 2.05, 23.39], [10.17, 0.05, 24.58], [8.11, 2.1, 26.04], [10.17, 4.07, 7.09], [8.14, 6.1, 8.51], [8.14, 4.07, 9.74], [10.17, 6.1, 9.74], [10.17, 4.07, 10.96], [8.14, 6.1, 12.33], [10.17, 4.07, 14.08], [8.14, 6.1, 15.41], [8.14, 4.07, 16.61], [10.17, 6.1, 16.61], [10.17, 4.07, 17.81], [8.14, 6.1, 19.14], [10.17, 4.07, 20.89], [8.15, 6.13, 22.28], [8.15, 4.07, 23.38], [10.16, 6.13, 23.55], [10.18, 4.04, 24.62], [7.88, 5.89, 25.95], [10.17, 8.14, 7.09], [8.14, 10.17, 8.51], [8.14, 8.14, 9.74], [10.17, 10.17, 9.74], [10.17, 8.14, 10.96], [8.14, 10.17, 12.33], [10.17, 8.14, 14.08], [8.14, 10.17, 15.41], [8.14, 8.14, 16.61], [10.17, 10.17, 16.61], [10.17, 8.14, 17.81], [8.14, 10.17, 19.14], [10.17, 8.14, 20.89], [8.16, 10.15, 22.26], [8.14, 8.15, 23.56], [10.17, 10.15, 23.53], [10.13, 8.14, 24.85], [8.04, 10.56, 26.11], [6.47, 4.95, 50.39], [6.56, 1.88, 49.64], [5.26, 7.76, 49.65], [5.14, 4.62, 48.69], [2.01, 8.93, 48.74], [0.69, 10.76, 48.79], [3.7, 11.26, 47.54], [2.15, 5.37, 47.87], [0.67, 0.03, 46.99], [2.13, 1.76, 47.04], [5.24, 6.04, 46.86], [5.19, 2.88, 45.9], [6.72, 8.96, 45.85], [6.65, 5.69, 45.16], [3.6, 9.82, 44.71], [3.65, 6.52, 44.04], [2.12, 0.48, 43.93], [2.22, 9.49, 43.0], [5.11, 1.53, 42.96], [3.75, 3.31, 42.94], [6.79, 4.09, 42.07], [5.27, 10.18, 42.07], [3.74, 4.86, 41.21], [5.11, 6.64, 41.17], [2.22, 10.89, 41.15], [2.13, 7.68, 40.21], [3.65, 1.65, 40.1], [3.6, 10.55, 39.44], [6.65, 2.48, 38.99], [6.7, 11.39, 38.32], [5.17, 5.35, 38.21], [5.27, 2.15, 37.28], [2.06, 6.39, 37.24], [0.69, 8.17, 37.22], [3.74, 8.95, 36.35], [2.21, 2.84, 36.35], [0.69, 9.72, 35.49], [2.06, 11.5, 35.45], [5.27, 3.55, 35.43], [5.18, 0.34, 34.49], [6.7, 6.51, 34.38], [6.65, 3.21, 33.72], [3.64, 7.3, 33.24], [3.7, 4.09, 32.57], [2.11, 10.14, 32.53], [2.2, 6.97, 31.57], [5.13, 11.25, 31.39], [3.73, 0.82, 31.52], [6.75, 1.67, 30.78], [5.17, 7.78, 30.46], [3.72, 2.3, 29.74], [5.09, 4.07, 29.68], [2.0, 8.43, 29.81], [2.22, 5.24, 28.71], [3.31, 11.21, 28.82], [3.19, 8.14, 28.0], [0.36, 4.95, 50.39], [0.46, 1.88, 49.64], [11.36, 7.76, 49.65], [11.25, 4.62, 48.69], [8.11, 8.93, 48.74], [6.79, 10.76, 48.79], [9.8, 11.26, 47.54], [8.25, 5.37, 47.87], [6.78, 0.03, 46.99], [8.23, 1.76, 47.04], [11.35, 6.04, 46.86], [11.29, 2.88, 45.9], [0.62, 8.96, 45.85], [0.55, 5.69, 45.16], [9.7, 9.82, 44.71], [9.75, 6.52, 44.04], [8.22, 0.48, 43.93], [8.32, 9.49, 43.0], [11.21, 1.53, 42.96], [9.85, 3.31, 42.94], [0.69, 4.09, 42.07], [11.37, 10.18, 42.07], [9.84, 4.86, 41.21], [11.21, 6.64, 41.17], [8.32, 10.89, 41.15], [8.23, 7.68, 40.21], [9.75, 1.65, 40.1], [9.7, 10.55, 39.44], [0.55, 2.48, 38.99], [0.6, 11.39, 38.32], [11.28, 5.35, 38.21], [11.38, 2.15, 37.28], [8.16, 6.39, 37.24], [6.8, 8.17, 37.22], [9.84, 8.95, 36.35], [8.32, 2.84, 36.35], [6.79, 9.72, 35.49], [8.16, 11.5, 35.45], [11.37, 3.55, 35.43], [11.28, 0.34, 34.49], [0.6, 6.51, 34.38], [0.55, 3.21, 33.72], [9.67, 7.27, 33.27], [9.74, 4.02, 32.61], [8.29, 10.14, 32.47], [8.28, 7.03, 31.51], [11.34, 11.29, 31.49], [9.83, 0.76, 31.46], [0.65, 1.79, 30.86], [11.33, 7.35, 30.58], [9.88, 2.22, 29.67], [11.13, 4.08, 29.71], [8.29, 8.33, 29.55], [8.27, 5.11, 28.88], [9.98, 11.02, 28.71], [9.84, 7.93, 28.02]], "largest_force_eV_per_A": 0.064}, "run_times": ["structure search with the learned potential PET-MAD and D3 (274 atoms): 425 s on 16 vCPUs (AMD EPYC).", "r²SCAN+rVV10 potentials and edges of a bulk crystal in our DFT code, 2 runs (6 to 14 atoms): 6 to 18 s each on 16 vCPUs (AMD EPYC, Intel Xeon).", "HSE06 band edges of a bulk crystal in our DFT code (6 atoms): 62 s on 16 vCPUs (AMD EPYC).", "HSE06 band edges of a bulk crystal in our DFT code (14 atoms): 19 s on 16 vCPUs (AMD EPYC).", "r²SCAN+rVV10 relaxation of a slab in our DFT code, 3 runs (112 to 274 atoms): 110 to 1,409 s each on 16 vCPUs (AMD EPYC).", "r²SCAN+rVV10 single point of a slab in our DFT code, 3 runs (112 to 274 atoms): 62 to 431 s each on 16 vCPUs (AMD EPYC)."]}